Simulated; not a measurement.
{"material": "amorphous Al₅₉Si₃₄La₇ oxide", "family": "silicate, aluminate and oxynitride glasses", "design": {"Al": 59, "Mg": 0, "Sr": 0, "La": 7, "Y": 0, "Sc": 0, "Ta": 0, "Ti": 0, "nitrogen": 0}, "nominal_atomic_percent": {"Al": 22.1, "Si": 12.73, "La": 2.62, "O": 62.55}, "method": "One small cell of this glass, which a learned potential quenched from the melt. r²SCAN in the DFT code relaxed the atoms without spin, in a cell whose volume the potential had set, and HSE06 was run on the result. A gap lies between a cell's highest filled and lowest empty levels at Γ, so tail and defect states count. The formation energy is from the elements' crystals and O₂ and N₂ molecules, with no correction. The quench is many orders of magnitude faster than any real melt's, and the glass has no hydrogen or pores, so a deposited film may be denser or lighter. This composition may crystallise or unmix when it is really melted.", "check_against_measurements": "None of these values has been checked against measurements.", "atoms_in_the_cell": {"Al": 18, "La": 2, "O": 52, "Si": 11}, "shows_crystalline_order": false, "formation_energy_ev_per_atom": -3.095, "r2scan_gap_ev": 4.491, "hse06_gap_ev": 5.697, "relaxation": {"converged": true, "steps": 6, "energy_change_ev": -0.065, "largest_force_left_ev_per_angstrom": 0.044}, "structure_from_the_learned_potential": {"cubic_cell_side_angstrom": 10.281, "positions_angstrom": {"Al": [[5.731, 6.56, 1.255], [7.285, 9.793, 6.66], [7.675, 5.825, 3.835], [4.283, 9.305, 5.409], [3.163, 4.527, 0.708], [0.063, 0.355, 1.555], [0.605, 7.507, 8.582], [6.543, 1.365, 4.941], [7.743, 0.622, 2.289], [8.73, 7.808, 1.066], [7.66, 7.952, 8.987], [3.501, 6.809, 7.183], [9.41, 1.947, 6.567], [6.673, 0.831, 9.377], [8.953, 2.859, 3.534], [3.143, 8.941, 8.722], [2.812, 0.426, 3.248], [0.039, 5.765, 3.001]], "La": [[4.547, 5.328, 4.498], [0.684, 4.869, 6.195]], "O": [[0.104, 7.3, 6.866], [9.825, 2.75, 5.075], [2.665, 0.792, 8.766], [2.842, 3.366, 4.915], [7.178, 9.621, 8.448], [7.111, 7.313, 0.312], [9.343, 1.592, 2.301], [0.375, 5.786, 8.931], [8.772, 4.597, 3.151], [2.914, 8.981, 4.134], [4.121, 0.3, 2.121], [7.798, 2.114, 9.237], [5.448, 8.315, 1.969], [0.229, 0.96, 7.501], [6.796, 9.976, 3.494], [8.27, 8.631, 5.859], [9.464, 6.431, 4.644], [9.403, 3.425, 7.581], [3.805, 8.631, 7.004], [3.474, 2.6, 7.203], [5.341, 7.973, 4.573], [7.346, 2.051, 3.526], [8.906, 9.521, 1.595], [4.306, 9.192, 10.044], [0.31, 8.838, 4.701], [9.331, 8.01, 9.567], [5.336, 2.665, 5.248], [4.973, 5.827, 7.057], [5.767, 10.238, 5.863], [2.566, 7.187, 8.61], [4.376, 5.783, 0.587], [1.016, 4.45, 3.642], [1.302, 9.169, 8.756], [2.649, 6.021, 5.881], [1.921, 1.913, 2.93], [6.443, 0.28, 0.838], [1.327, 9.751, 2.473], [7.068, 4.409, 8.054], [1.356, 4.656, 0.796], [9.721, 6.291, 1.307], [6.12, 5.726, 2.807], [3.39, 3.217, 9.821], [7.733, 7.542, 3.077], [5.149, 1.403, 8.871], [0.463, 0.881, 10.25], [7.878, 1.145, 6.21], [6.932, 5.439, 5.453], [1.3, 7.04, 3.025], [8.984, 4.26, 10.088], [7.262, 6.959, 7.675], [3.478, 0.804, 5.015], [3.391, 4.124, 2.489]], "Si": [[6.378, 8.416, 3.406], [4.982, 9.717, 1.113], [6.6, 5.641, 7.074], [9.618, 7.847, 5.547], [1.014, 0.505, 8.811], [3.827, 2.269, 5.666], [0.018, 5.205, 0.097], [8.288, 3.563, 8.778], [2.213, 3.417, 3.35], [1.444, 8.508, 3.587], [3.726, 2.09, 8.754]]}}, "structure_relaxed_by_dft": {"cubic_cell_side_angstrom": 10.281, "positions_angstrom": {"Al": [[5.731, 6.539, 1.257], [7.277, 9.798, 6.682], [7.662, 5.821, 3.834], [4.267, 9.31, 5.422], [3.173, 4.537, 0.699], [0.06, 0.366, 1.548], [0.618, 7.512, 8.577], [6.554, 1.353, 4.947], [7.744, 0.622, 2.31], [8.741, 7.812, 1.032], [7.649, 7.95, 8.988], [3.502, 6.8, 7.207], [9.416, 1.944, 6.566], [6.668, 0.844, 9.386], [8.953, 2.868, 3.523], [3.146, 8.953, 8.723], [2.798, 0.416, 3.245], [0.047, 5.758, 2.988]], "La": [[4.544, 5.321, 4.509], [0.653, 4.891, 6.199]], "O": [[0.106, 7.308, 6.866], [9.807, 2.747, 5.068], [2.685, 0.781, 8.785], [2.873, 3.364, 4.891], [7.167, 9.626, 8.466], [7.125, 7.295, 0.317], [9.329, 1.597, 2.286], [0.375, 5.794, 8.917], [8.781, 4.612, 3.133], [2.912, 8.962, 4.127], [4.113, 0.299, 2.117], [7.819, 2.105, 9.24], [5.459, 8.311, 1.983], [0.259, 0.982, 7.498], [6.798, 9.981, 3.52], [8.28, 8.647, 5.88], [9.472, 6.432, 4.66], [9.402, 3.427, 7.573], [3.807, 8.617, 7.011], [3.461, 2.576, 7.188], [5.333, 7.985, 4.588], [7.344, 2.06, 3.528], [8.912, 9.508, 1.608], [4.325, 9.176, 10.044], [0.311, 8.838, 4.694], [9.327, 8.014, 9.55], [5.34, 2.644, 5.26], [4.967, 5.803, 7.025], [5.756, 10.243, 5.884], [2.577, 7.188, 8.637], [4.371, 5.8, 0.556], [1.016, 4.44, 3.648], [1.31, 9.17, 8.746], [2.638, 6.024, 5.9], [1.909, 1.91, 2.93], [6.442, 0.292, 0.846], [1.327, 9.749, 2.471], [7.075, 4.415, 8.058], [1.353, 4.66, 0.794], [9.733, 6.308, 1.292], [6.112, 5.697, 2.809], [3.375, 3.247, 9.779], [7.719, 7.538, 3.133], [5.162, 1.434, 8.85], [0.463, 0.883, 10.242], [7.883, 1.138, 6.217], [6.933, 5.427, 5.457], [1.295, 7.041, 3.012], [8.989, 4.26, 10.084], [7.22, 6.974, 7.673], [3.47, 0.794, 5.005], [3.383, 4.122, 2.472]], "Si": [[6.375, 8.422, 3.43], [4.989, 9.71, 1.123], [6.592, 5.636, 7.079], [9.622, 7.859, 5.55], [1.029, 0.502, 8.811], [3.828, 2.255, 5.656], [0.016, 5.203, 0.085], [8.295, 3.562, 8.774], [2.219, 3.412, 3.342], [1.44, 8.502, 3.581], [3.725, 2.095, 8.744]]}}, "run_times": ["a learned potential's quench at 7 K/ps in LAMMPS, 4 melts to a run, 4 runs (398 to 403 atoms): 3,246 to 4,123 s each on 4 vCPUs (AMD EPYC).", "a learned potential's quench of 6 small cells in LAMMPS (80 atoms): 194 s on 4 vCPUs (AMD EPYC).", "r²SCAN relaxation, 6 runs (80 to 83 atoms): 24 to 47 s each on 16 vCPUs (Intel Xeon).", "r²SCAN single point, 6 runs (80 to 83 atoms): 7 to 12 s each on 16 vCPUs (Intel Xeon).", "HSE06 single point, 6 runs (80 to 83 atoms): 16 to 21 s each on 16 vCPUs (Intel Xeon)."]}